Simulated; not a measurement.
{"formula": "ZrMn3Pt12", "space_group": "P4/mmm", "property": "orbital make-up of the electronic states", "method": {"name": "r²SCAN, with Löwdin's projections of the states", "program": "our DFT code", "known_error": "In our tests on 61 crystals, our DFT code and VASP agreed within 0.05 eV on a centre and 1 point on a share nine times in ten, but another choice of orbitals often changes a share by 10 to 60% of itself, and typically moves a centre by 0.1 eV, or by 0.3 for an early metal's d and 0.7 for a metal's p."}, "notes": ["Our DFT code projects the states on free atoms' orbitals, made orthogonal by Löwdin's method, and our own script averages over energy, so counts and shares are approximate.", "A shell's centre is the mean energy of the middle 80% of its filled states, over all its element's atoms, and its marks are the means around their 10% and 90% points. Its count includes its share of the bonds, so a formally empty shell has one too.", "Energies are from the Fermi level, and states are counted down to −12 eV, or −17 for Zr 4d. A shell may have gaps between its marks, so its centre is a mean and needn't be a level. Weight in a distant band can pull a mark far out, and the centre too.", "Densities of states are of both spins, and are converged to about 5%, except beside narrow peaks and in dips. Those at the Fermi level are averaged over about 0.1 eV, so beside a steep edge they take in its tail.", "The rest of the states lies in shells that aren't named, such as most elements' outer s, or in no orbital, as between the atoms. Most metals' empty p shells aren't projected on, so their neighbours' counts and shares take in part of that weight.", "These states are calculated without spin–orbit coupling, which would split Pt 5d.", "The remaining notes are on the crystal's structure and ground state.", "r²SCAN can give a metal moments that are too large, or that the real one lacks, and can choose the wrong order."], "values": {"filled_shells": {"Zr 4d": {"electrons_per_atom": 2.9, "centre_eV": -3.78, "lower_mark_eV": -6.4, "upper_mark_eV": -1.0}, "Mn 3d": {"electrons_per_atom": 5.5, "centre_eV": -2.89, "lower_mark_eV": -5.2, "upper_mark_eV": -1.0}, "Pt 5d": {"electrons_per_atom": 9.0, "centre_eV": -3.48, "lower_mark_eV": -5.9, "upper_mark_eV": -1.0}}, "states_at_the_fermi_level_per_eV_per_atom": 0.68, "mean_states_per_eV_per_atom_in_ranges_from_the_fermi_level": {"−1.5 to 0 eV": 0.96, "−0.3 to 0 eV": 0.7, "0 to 0.3 eV": 0.6, "0 to 1.5 eV": 0.28}, "shares_at_the_fermi_level_percent": {"Pt 5d": 81, "Mn 3d": 5, "Zr 4d": 2, "the rest": 11}, "states_at_the_fermi_level_per_eV_per_atom_of_its_element": {"Zr 4d": 0.23, "Mn 3d": 0.19, "Pt 5d": 0.74}}, "structure": {"cell": {"a": 3.946, "c": 15.72}, "sites": [["Zr", "1a", 0, 0, 0], ["Mn", "1b", 0, 0, 0.5], ["Mn", "2g", 0, 0, 0.2555], ["Pt", "1c", 0.5, 0.5, 0], ["Pt", "1d", 0.5, 0.5, 0.5], ["Pt", "2h", 0.5, 0.5, 0.2531], ["Pt", "4i", 0, 0.5, 0.129], ["Pt", "4i", 0, 0.5, 0.3771]], "relaxed_in": "r²SCAN", "starting_structure": "a guess, made by putting other elements into another crystal's structure, and relaxing or resizing it with learned potentials"}, "ground_state": {"method": "r²SCAN", "program": "our DFT code", "energy_above_hull_meV_per_atom": 5, "magnetic_order": "ferromagnetic"}, "notes_on_the_results": {"notes": ["Within 1.5 eV of the Fermi level the density of states, per eV and atom and averaged over about 0.1 eV, is highest (1.34) at −0.90 eV. Within 1.5 eV of the Fermi level it is lowest (0.089) at +1.15 eV."]}, "run_times": {"this_property": ["Our DFT code, r²SCAN single point with density of states (16 atoms, 243 k-points, 1,445-point k-mesh for the density of states, spin-polarised): 59 s on 16 vCPUs (AMD EPYC)."]}}